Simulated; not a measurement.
{"property": "migration barrier, by several methods", "host": "CaF2", "host_structure": "fluorite-type", "defect": "vacancy of F", "charge": 1, "unpaired_electrons": 0, "definition": "One hop of an atom of F into the fully charged vacancy, over the shortest distance between two sites of that element (in r²SCAN's perfect crystal, 2.72 Å), counted from the lower of its two ends. It had one elastic band, and no other path or form was sought, so it needn't be the barrier to long-range diffusion. That charge needn't be the stable one.", "in_every_method": "The structures are r²SCAN's, in fixed supercells on the host's r²SCAN lattice, and the other methods' values are at those. A method shares the doubts of those that it builds on. There is no zero-point, thermal or spin–orbit term, and the two functionals have no added dispersion term. The supercells have no spin polarisation. A charged cell has a uniform background, and no correction, which would nearly cancel in a barrier.", "check_against_measurements": "The measured barriers were in cubic halides, LiH, MgO and SrTiO₃, and all but one were under 1 eV, so they say little of other oxides, nitrides or higher charges, whose errors may be several times as large.", "methods": [{"method": "r²SCAN", "program": "dft", "how": "Plane-wave PAW DFT at 520 eV, in 324 sites. The structures were relaxed with Γ alone, and the value is from single points with one mean-value k-point.", "known_error": "It missed 18 measured barriers of vacancies in simple salts and oxides by 0.10 eV on average (at worst 0.34 too low).", "barrier_eV": 0.28, "energies_of_the_band's_images_as_relaxed_eV": [0.0, 0.07, 0.23, 0.28, 0.23, 0.07, 0.0]}, {"method": "HSE06", "program": "dft", "how": "r²SCAN's value, plus the change from r²SCAN to HSE06 in self-consistent single points, in 96 sites at 520 eV with one mean-value k-point.", "known_error": "It missed 18 measured barriers of vacancies in simple salts and oxides by 0.12 eV on average (at worst 0.38 too low).", "barrier_eV": 0.26}, {"method": "RPA+ on r²SCAN's orbitals", "program": "dft", "how": "r²SCAN's value, plus the change from r²SCAN to exact exchange with random-phase correlation and a local short-range correction, evaluated once on r²SCAN's orbitals. That is for the whole cell of 96 sites at 500 eV, without the cores' correlation, at the one k-point (½, ½, 0).", "known_error": "It missed 18 measured barriers of vacancies in simple salts and oxides by 0.09 eV on average (at worst 0.33 too low). Another k-point moved its change by up to 0.24 eV in a test with a small gap, and by 0.03 or less in four others.", "barrier_eV": 0.3, "each_run_with_its_scf": ["22.7 minutes on 32 vCPUs, with 26 GiB", "22.0 minutes on 32 vCPUs, with 26 GiB"]}, {"method": "RPA+ on HSE06's orbitals", "program": "dft", "how": "HSE06's value, plus the change from HSE06 to exact exchange with random-phase correlation and a local short-range correction, evaluated once on HSE06's orbitals. That is for the whole cell of 96 sites at 500 eV, without the cores' correlation, at the one k-point (½, ½, 0).", "known_error": "It missed 18 measured barriers of vacancies in simple salts and oxides by 0.09 eV on average (at worst 0.34 too low). Other k-points moved its change by up to 0.05 eV in five hops in Si and Ge.", "barrier_eV": 0.29, "each_run_with_its_scf": ["29.3 minutes on 32 vCPUs, with 29 GiB", "30.7 minutes on 32 vCPUs, with 29 GiB"]}, {"method": "CCSD(T) embedded in RPA+", "program": "dft", "how": "The value in RPA+ on HSE06's orbitals, plus the change when coupled cluster with singles, doubles and perturbative triples replaces it for 40 electrons on and around 1 F and 4 Ca, in the same cell and at the same k-point. It keeps about 8 to 11 virtual natural orbitals for each occupied one, with an MP2 correction for more. The rest of the crystal stays in RPA+.", "known_error": "It missed 18 measured barriers of vacancies in simple salts and oxides by 0.09 eV on average (at worst 0.34 too low). A larger region or more virtual orbitals moved it by up to 0.03 eV in five simple closed-shell hops.", "barrier_eV": 0.29, "each_run_with_its_scf_and_rpa": ["53.0 minutes on 32 vCPUs, with 29 GiB", "60.3 minutes on 32 vCPUs, with 29 GiB"]}], "warnings_in_those_runs": {"correlation_precision": "With these settings, the correlated method runs partly below double precision."}, "structures": {"about": "r²SCAN's places in the smaller cell, in Å, of the atoms near the change, at the minimum and then at the saddle, where like atoms are paired by nearness. A star marks CCSD(T)'s region.", "unit_cell_ang": [[5.438, 0.0, 0.0], [0.0, 5.438, 0.0], [0.0, 0.0, 5.438]], "supercell_ang": [[10.876, 0.0, 0.0], [0.0, 10.876, 0.0], [0.0, 0.0, 10.876]], "atoms": ["F* 0.00 0.00 0.00 → 1.14 0.00 0.00", "Ca* 1.04 1.46 -1.46 → 1.14 1.52 -1.52", "Ca* 1.04 -1.46 1.46 → 1.14 -1.52 1.52", "Ca* -1.57 -1.36 -1.36 → -1.62 -1.43 -1.43", "Ca* -1.57 1.36 1.36 → -1.62 1.44 1.44", "F -0.23 2.73 -0.03 → -0.25 2.64 -0.03", "F -0.23 -0.03 2.73 → -0.25 -0.03 2.64", "F -0.23 0.03 -2.73 → -0.25 0.03 -2.64", "F -0.23 -2.73 0.03 → -0.25 -2.64 0.03", "F -2.94 0.00 0.00 → -2.78 0.00 0.00", "F 2.50 0.00 -2.50 → 2.53 0.03 -2.64", "F 2.50 -2.50 0.00 → 2.53 -2.64 0.03", "F 2.50 0.00 2.50 → 2.53 -0.03 2.64", "F 2.50 2.50 0.00 → 2.53 2.64 -0.03"]}, "run_times": ["r²SCAN relaxation of the crystal, in the DFT code (12 atoms): 15 s on 16 vCPUs (AMD EPYC).", "r²SCAN relaxation, in the DFT code, 4 runs (95 to 323 atoms): 20 to 113 s each on 16 vCPUs (AMD EPYC).", "r²SCAN elastic band, in the DFT code, 2 runs (95 to 323 atoms): 37 to 226 s each on 32 vCPUs (AMD EPYC).", "r²SCAN single point, in the DFT code, 4 runs (95 to 323 atoms): 10 to 128 s each on 16 vCPUs (AMD EPYC).", "HSE06 single point, in the DFT code, 2 runs (95 atoms): 56 to 57 s each on 16 vCPUs (AMD EPYC).", "RPA+ single point on r²SCAN's orbitals, in the DFT code, 2 runs (95 atoms): 1,324 to 1,361 s each on 32 vCPUs (AMD EPYC).", "RPA+ single point on HSE06's orbitals, in the DFT code, 2 runs (95 atoms): 1,761 to 1,842 s each on 32 vCPUs (AMD EPYC).", "CCSD(T) within RPA+ single point on HSE06's orbitals, in the DFT code, 2 runs (95 atoms): 3,185 to 3,621 s each on 32 vCPUs (AMD EPYC)."]}